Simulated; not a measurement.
{"property": "migration barrier, by several methods", "host": "AlAs", "host_structure": "zinc-blende", "defect": "interstitial Br", "charge": -1, "unpaired_electrons": 0, "definition": "The highest point of the lowest path that was found on which the guest can travel without end in at least one direction, counted from the defect's lowest form (a form is a relaxed local minimum), at a fixed charge and spin. As for diffusion in equilibrium, the path needn't pass through that form, though a guest that starts there has to get out of it first. The guest may take a host atom's site while that atom stays beside it (within 3.3 Å for the lowest form, unless the path has a lower one, and about 4.7 Å on the way, or 0.3 Å more in the larger cell). It leaves out the energy to form the defect, and any trapping at others. That path is r²SCAN's, for travel in all three dimensions. A rough first look in r²SCAN tried the charges +1 and −1. This one was taken as the lowest of those over part of the gap. It needn't be the stable one at a given Fermi level.", "in_every_method": "The structures are r²SCAN's, in fixed supercells on the host's r²SCAN lattice, and the other methods' values are at those. A method shares the doubts of those that it builds on. There is no zero-point, thermal or spin–orbit term, and the two functionals have no added dispersion term. The values are for supercells with no spin polarisation, and a state with opposite moments on two parts of the defect can be lower. A charged cell has a uniform background, and no correction, which would nearly cancel in a barrier.", "check_against_measurements": "The measured barriers were of guests and vacancies, mostly in silicon, all under 2.1 eV, and none of a halogen. RPA+ and CCSD(T) came no nearer than r²SCAN. The search can miss a lower form or path, which no later method would mend, and a measured barrier can include trapping or be along a harder direction.", "methods": [{"method": "r²SCAN", "program": "dft", "how": "Plane-wave PAW DFT, on the host's r²SCAN lattice, with the supercell fixed and all atoms free. Forms were relaxed from many starts and joined by climbing-image elastic bands, in r²SCAN at 420 eV, in 64 sites with 2×2×2 k-points. The search then went on from its low forms and hops in 216 sites with one mean-value k-point. In all it took 59 relaxations and 37 bands in r²SCAN. r²SCAN's barrier is from single points on the deciding structures, at 520 eV with 2×2×2 k-points. Those runs were made earlier, and aren't among the times below.", "known_error": "It missed 20 measured barriers in covalent semiconductors by 0.11 eV on average (at worst 0.75 too low).", "barrier_eV": 0.73}, {"method": "HSE06", "program": "dft", "how": "r²SCAN's value, plus the change from r²SCAN to HSE06 in self-consistent single points, in 64 sites at 520 eV with 2×2×2 k-points.", "known_error": "It missed 20 measured barriers in covalent semiconductors by 0.14 eV on average (at worst 0.76 too low).", "barrier_eV": 0.74}, {"method": "RPA+ on r²SCAN's orbitals", "program": "dft", "how": "r²SCAN's value, plus the change from r²SCAN to exact exchange with random-phase correlation and a local short-range correction, evaluated once on r²SCAN's orbitals. That is for the whole cell of 64 sites at 500 eV, without the cores' correlation, at the one k-point (½, ½, 0).", "known_error": "It missed 19 measured barriers in covalent semiconductors by 0.11 eV on average (at worst 0.78 too low). Another k-point moved its change by up to 0.24 eV in a test with a small gap, and by 0.03 or less in four others.", "barrier_eV": 0.72, "each_run_with_its_scf": ["9.7 minutes on 32 vCPUs, with 19 GiB", "16.1 minutes on 32 vCPUs, with 19 GiB"]}, {"method": "RPA+ on HSE06's orbitals", "program": "dft", "how": "HSE06's value, plus the change from HSE06 to exact exchange with random-phase correlation and a local short-range correction, evaluated once on HSE06's orbitals. That is for the whole cell of 64 sites at 500 eV, without the cores' correlation, at the one k-point (½, ½, 0).", "known_error": "It missed 20 measured barriers in covalent semiconductors by 0.11 eV on average (at worst 0.77 too low). Other k-points moved its change by up to 0.05 eV in five hops in Si and Ge.", "barrier_eV": 0.72, "each_run_with_its_scf": ["17.8 minutes on 32 vCPUs, with 25 GiB", "20.5 minutes on 32 vCPUs, with 25 GiB"]}, {"method": "CCSD(T) embedded in RPA+", "program": "dft", "how": "The value in RPA+ on HSE06's orbitals, plus the change when coupled cluster with singles, doubles and perturbative triples replaces it for 80 electrons on and around 1 Br, 6 Al and 4 As, in the same cell and at the same k-point. It keeps about 8 to 11 virtual natural orbitals for each occupied one, with an MP2 correction for more. The rest of the crystal stays in RPA+.", "known_error": "It missed 20 measured barriers in covalent semiconductors by 0.11 eV on average (at worst 0.73 too low). A larger region or more virtual orbitals moved it by up to 0.03 eV in five simple closed-shell hops.", "barrier_eV": 0.69, "each_run_with_its_scf_and_rpa": ["50.4 minutes on 60 vCPUs, with 52 GiB", "108.6 minutes on 60 vCPUs, with 53 GiB"]}], "warnings_in_those_runs": {"correlation_precision": "With these settings, the correlated method runs partly below double precision."}, "structures": {"about": "r²SCAN's places in the smaller cell, in Å, of the atoms near the change, at the minimum and then at the saddle, where like atoms are paired by nearness. The saddle needn't lie beside the minimum, so the arrows needn't show a single hop, and an atom's periodic image may be nearer to the guest than the place that is shown. A star marks CCSD(T)'s region.", "unit_cell_ang": [[5.678, 0.0, 0.0], [0.0, 5.678, 0.0], [0.0, 0.0, 5.678]], "supercell_ang": [[0.0, -11.356, 0.0], [-11.356, 0.0, 0.0], [0.0, 0.0, -11.356]], "atoms": ["Br* 0.00 0.00 0.00 → 0.61 0.17 -0.08", "Al* 1.43 1.43 -1.43 → 1.01 1.77 -1.75", "As* 3.02 0.00 0.00 → 3.49 -0.49 0.49", "Al* 4.31 -1.44 -1.43 → 4.33 -1.49 -1.43", "Al* 4.31 1.43 1.44 → 4.32 1.43 1.48", "As* 2.85 2.86 -2.86 → 2.87 2.83 -2.83", "Al* 1.43 -1.44 1.43 → 1.54 -1.54 1.54", "As* -0.01 0.00 -3.02 → -0.13 0.03 -3.10", "As* -0.01 3.03 0.00 → -0.15 3.14 -0.04", "Al* -1.44 -1.44 -1.43 → -1.36 -1.38 -1.40", "Al* -1.44 1.44 1.44 → -1.35 1.40 1.37", "As -0.01 0.00 3.02 → -0.01 -0.06 2.94", "As -3.02 0.00 0.00 → -2.87 0.00 0.00", "As -0.01 -3.03 0.00 → 0.00 -2.92 0.05"]}, "run_times": ["r²SCAN single point, in the DFT code, 2 runs (65 atoms): 19 to 20 s each on 16 vCPUs (AMD EPYC).", "HSE06 single point, in the DFT code, 2 runs (65 atoms): 155 s each on 16 vCPUs (AMD EPYC).", "RPA+ single point on r²SCAN's orbitals, in the DFT code, 2 runs (65 atoms): 585 to 969 s each on 32 vCPUs (AMD EPYC).", "RPA+ single point on HSE06's orbitals, in the DFT code, 2 runs (65 atoms): 1,067 to 1,234 s each on 32 vCPUs (AMD EPYC).", "CCSD(T) within RPA+ single point on HSE06's orbitals, in the DFT code, 2 runs (65 atoms): 3,023 to 6,518 s each on 60 vCPUs (AMD EPYC, Intel Xeon)."]}